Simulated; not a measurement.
{"formula": "Au(AsF6)F", "space_group": "P2_1/c", "property": "Bader charges", "method": {"name": "r²SCAN+rVV10, with Bader's analysis of the density", "program": "our DFT code", "known_error": "In our tests on over 100 crystals, our DFT code's and VASP's mean charges of an element differed by 0.01 e in the median, and by about 0.3 e at most, in perchlorates, where our DFT code's match a calculation with all the electrons."}, "notes": ["Sites are numbered by element in the order of the structure's list, and are given only where an element's atoms differ by 0.05 e or more.", "A Bader charge is not an oxidation state: in a salt it's usually smaller, and in an alloy it also counts how the atoms share the space.", "Our own script averages the atoms' charges, and gives any maximum of the density on a bond between two like atoms of a non-metal or metalloid to those atoms.", "The values leave out spin–orbit coupling.", "The remaining notes are on the crystal's structure and ground state.", "Without a U, the gap in r²SCAN+rVV10 of a compound with moments on an open d shell can be several times too narrow.", "With spin–orbit coupling a gap in r²SCAN+rVV10 is usually too narrow, so it needn't be nearer the real one than the gap without.", "r²SCAN+rVV10 can choose the wrong magnetic order, or give one to a crystal that really has none."], "caution": "The crystal's structure or ground state is in some doubt; see the notes after the results.", "values": {"mean_charges_e": {"Au": 1.3, "As": 3.25, "F": -0.65}, "charges_of_unlike_sites_e": {"F1": -0.67, "F2": -0.65, "F3": -0.65, "F4": -0.57, "F5": -0.67, "F6": -0.67, "F7": -0.67}, "mean_basin_volumes_Å3": {"Au": 18.8, "As": 5.1, "F": 13.8}}, "structure": {"cell": {"a": 7.617, "b": 9.365, "c": 7.751, "beta": 110}, "sites": [["Au", "4e", 0.1888, 0.2508, 0.39], ["As", "4e", 0.3272, 0.5546, 0.1897], ["F", "4e", 0.1755, 0.6973, 0.1341], ["F", "4e", 0.1702, 0.0255, 0.7944], ["F", "4e", 0.1792, 0.0263, 0.4769], ["F", "4e", 0.1766, 0.177, 0.1362], ["F", "4e", 0.4546, 0.6268, 0.3962], ["F", "4e", 0.4634, 0.626, 0.0773], ["F", "4e", 0.4507, 0.1025, 0.7349]], "relaxed_in": "r²SCAN+rVV10", "starting_structure": "a guess, made by putting other elements into another crystal's structure, and relaxing or resizing it with learned potentials"}, "ground_state": {"method": "r²SCAN+rVV10", "program": "our DFT code", "energy_above_hull_meV_per_atom": 10, "magnetic_order": "antiferromagnetic"}, "notes_on_the_results": {"notes": ["The basins leave out 7% of the cell, where the density is under 0.001 electrons per bohr³.", "The remaining notes are on the crystal's structure and ground state.", "Learned potentials relaxed some other structures of this formula and put them higher, and DFT didn't calculate them, so one may still be lower.", "The ground state's band edges weren't searched for again with spin–orbit coupling, so its gap with that may be too wide."]}, "run_times": {"this_property": ["Our DFT code, r²SCAN+rVV10 single point with Bader charges (36 atoms, 72 k-points, spin-polarised): 3.2 min on 16 vCPUs (AMD EPYC)."]}}